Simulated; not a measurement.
{"reaction": "Zr(NH2)Cl3 + NH3 → Zr(NH2)2Cl2 + HCl", "what": "Protolysis in the gas: the NH2 of NH3 takes the place of Cl on Zr, and that leaves with its H.", "about": "One reaction of two uncharged molecules in the gas. The first is a precursor for atomic layer or chemical vapour deposition, a fragment of one or the product of its earlier exchanges, and the other a co-reactant, etchant, by-product or radical that it may meet. Such reactions run where doses overlap, and are only analogues of those on a surface. The reaction was listed by rule, so the same pair may react faster in another way, and its molecules may never have been made. Each is taken as a monomer, though some, such as BH3 and many of Al's, dimerise. Formulas show which atoms are joined, and no multiple bonds.", "method": {"program": "PySCF 2.15.1, in Gaussian basis sets with density fitting. Elements beyond Kr have scalar-relativistic core potentials, and lighter ones no relativity.", "search": "The learned potential OrbMol-v2 searched each molecule's shapes, conformers and spins. It sought the path from random guesses with the bonds half made, and by drawing the free molecules together, and followed each saddle down on both sides. Isomers of one complex are taken to interconvert freely.", "structures": "The lowest few forms of each molecule and the lowest path's saddles were relaxed in ωB97X-D3(BJ), in def2-TZVP with def2-SVP on C and H. So were that path's intermediates, and the reactants' complex and the deepest one where the potential binds them by over 34 kJ/mol, in one whole spin. That functional also gave the harmonic vibrations (by finite differences), the dipoles, the Mayer bond orders and the Hirshfeld charges, whose free atoms are spherical, spin-restricted Hartree–Fock ones.", "energies": "Single points on those structures in def2-TZVPD, with no counterpoise correction. ωB97M-V is the main method, and each molecule has the spin that is lowest in it. Open shells are unrestricted, and so is a singlet saddle, pair's complex or molecule with a partly filled d shell, where ωB97X-D3(BJ) finds that lower. Those states were tested for stability only in that functional, from which the others start. The d⁰ molecules of Cr, Ru and Os were tested too, unless a doubt says otherwise, but are taken as open shells only where all four functionals prefer that by 8 kJ/mol or more, since exact exchange favours it. Other singlet molecules are restricted and untested. r²SCAN has no exact exchange, and usually puts barriers too low. Spin–orbit coupling is left out, but for the levels of free O, OH and halogen atoms, which are from separate first-order PBE0 runs in our DFT code.", "CCSD(T)": "On restricted Hartree–Fock orbitals with a frozen core, in def2-TZVPP, plus MP2's change on going to def2-QZVPP. It isn't extrapolated to a complete basis. Transition metals' outer s and p shells, and the d shells of Ga to Br and In to I, are correlated in these valence bases with no counterpoise correction, which overbinds their saddles and complexes (by up to 26 kJ/mol, or 39%, in a few tests in MP2).", "thermal_terms": "Ideal gases at 1 bar, of rigid rotors with unscaled harmonic vibrations, each in one conformer. The entropy of modes under about 100 cm⁻¹ is damped by Grimme's formula. All the methods share these terms.", "rates": "Transition-state theory from the free reactants over each saddle, with Eckart's tunnelling. That is in series with their meeting, as hard spheres 5 Å across, and with the products' parting, by detailed balance with such a meeting (or for a single product, with its falling apart at kT/h). They're forward rates, in the limit of high pressure, with any complex in a steady state. An error of 10 kJ/mol changes one eightfold at 300 °C. The shared entropies' error can be tenfold too, and isn't in the spread."}, "known_errors": ["Against measurements on small molecules, ωB97M-V missed three of our five marks. Its reaction enthalpies are off by 7 kJ/mol on average (8%) in 27 cases with no transition metal, which passed, and by 20 (24%) in 14 with one, which missed. Its 16 rates of abstraction are off threefold on average, which passed. Its 12 other rates are off twentyfold, and their changes between like cases by 106%, which missed. The worst are its only two of transition metals: Ti(NMe2)4 with NH3 is ten million times too slow, for no known reason, and Fe(CO)4 with H2, which changes spin, 20,000 times too fast. Its 20 activation energies are off by 7 kJ/mol (42%), which missed. In that order CCSD(T), which lacks that Ti case, is off by 6%, 16%, elevenfold, eightfold and 21%. Four more cases have no calculated rate. Nearly all the rates are of silanes and germanes, and none is of Mo, W, Ru, Rh or Ir, nor of an exchange between centres, a silylation, an addition to an oxo or a transfer of O.", "In 47 random cases with a rate, most of them small, a separate search from other random starts gave one over ten times higher in 1 (2%), by 300,000 times, and over ten times lower in 2.", "DFT refines only the potential's lowest saddle for a stage, unless that fails. "], "molecules": {"Zr(NH2)Cl3": {"spin": "singlet", "reacting_bonds": ["Zr–Cl 2.34 Å, order 1.06"], "charges_e": ["Zr +0.68"], "dipole_D": 2.92, "symmetry_number": 1}, "NH3": {"spin": "singlet", "reacting_bonds": ["H–N 1.01 Å, order 1.00"], "dipole_D": 1.7, "symmetry_number": 3}, "Zr(NH2)2Cl2": {"spin": "singlet", "reacting_bonds": ["Zr–N 2.01 Å, order 1.10"], "charges_e": ["Zr +0.71"], "dipole_D": 3.44, "symmetry_number": 1}, "HCl": {"spin": "singlet", "reacting_bonds": ["H–Cl 1.28 Å, order 0.99"], "dipole_D": 1.26, "symmetry_number": 1}}, "reaction_enthalpy_at_298_K_kJ_mol": {"ωB97M-V": 82.0, "PW6B95-D3(BJ)": 87.2, "PBE0-D3(BJ)": 86.1, "r²SCAN-D4": 87.4, "CCSD(T)": 83.0, "range": "5.4 kJ/mol, 6% of their mean size", "signs": "agree"}, "of_which_zero_point_kJ_mol": -10.1, "reaction_entropy_at_298_K_J_mol_K": -15.3, "ωB97M-V_reaction_free_energy_at_1_bar_kJ_mol": {"100 °C": 87.4, "200 °C": 88.2, "300 °C": 88.7, "400 °C": 89.0}, "paths": [{"whole_spin": "singlet", "tries": 240, "path": "The lowest found. A lower one may exist.", "stages": [{"saddle_between": "the reactants' complex and the products' complex, by descents in DFT", "imaginary_mode_cm-1": "119i", "enthalpy_over_the_free_reactants_at_298_K_kJ_mol": {"ωB97M-V": 75.7, "PW6B95-D3(BJ)": 81.2, "PBE0-D3(BJ)": 76.8, "r²SCAN-D4": 76.3, "CCSD(T)": 76.9, "range": "5.5 kJ/mol, 7% of their mean size", "signs": "agree"}, "of_which_zero_point_kJ_mol": -5.2, "entropy_at_298_K_J_mol_K": -154.1, "parting": ["Zr–Cl 3.04 Å, order 0.25", "H–N 1.94 Å, order 0.07"], "forming": ["Zr–N 2.07 Å, order 0.94", "H–Cl 1.31 Å, order 0.86"], "charge_on_the_first_reactants_atoms_e": 0.01, "structure_Å": "Zr 0.00 0.00 0.00; Cl -0.25 1.58 1.73; Cl -0.79 0.41 -2.19; Cl 2.22 1.83 -0.98; N -1.26 -1.49 0.44; H -1.27 -2.04 1.29; H -2.05 -1.75 -0.14; N 1.82 -0.96 0.17; H 2.49 0.55 -0.87; H 1.92 -1.94 -0.06; H 2.54 -0.72 0.85"}], "lowest_complexes_found": [{"what": "the reactants' complex", "enthalpy_over_the_free_reactants_at_298_K_kJ_mol": {"ωB97M-V": -88.7, "PW6B95-D3(BJ)": -81.6, "PBE0-D3(BJ)": -83.7, "r²SCAN-D4": -84.1, "range": "7.1 kJ/mol, 8% of their mean size", "signs": "agree"}, "entropy_at_298_K_J_mol_K": -164.6, "parting": ["Zr–Cl 2.38 Å, order 0.99", "H–N 1.02 Å, order 0.97"], "forming": ["Zr–N 2.41 Å, order 0.34", "H–Cl 3.09 Å, order 0.00"], "charge_on_the_first_reactants_atoms_e": -0.26}]}], "rates": {"°C": [100, 200, 300, 400], "log10_rate_constant_cm3_per_molecule_and_s": {"ωB97M-V": [-25.1, -22.7, -21.0, -19.9], "PW6B95-D3(BJ)": [-25.9, -23.3, -21.5, -20.3], "PBE0-D3(BJ)": [-25.2, -22.8, -21.1, -20.0], "r²SCAN-D4": [-25.2, -22.7, -21.1, -19.9], "CCSD(T)": [-25.3, -22.8, -21.2, -20.0], "range": [0.8, 0.6, 0.5, 0.4]}, "ωB97M-V_log10_chance_per_collision": [-15.8, -13.5, -11.9, -10.7], "ωB97M-V_limited_at_300_°C_by": "a saddle", "ωB97M-V_tunnelling_factor_at_the_highest_saddle": [1.0, 1.0, 1.0, 1.0]}, "doubts": ["Some of these results are doubtful; see the notes after them."], "notes_on_the_results": {"doubts": ["DFT didn't confirm the potential's lowest saddle for a stage of the singlet path, so the one given is from its next, which was up to 39 kJ/mol higher."]}, "run_times": ["search over shapes, conformers and spins, with the learned potential OrbMol-v2, 4 runs (2 to 9 atoms): 10 to 29 s each on 4 vCPUs (AMD EPYC, Intel Xeon).", "ωB97X-D3(BJ) relaxations and vibrations, and single points in four functionals, in PySCF, 2 runs (7 to 9 atoms): 192 to 758 s each on 8 vCPUs (AMD EPYC).", "ωB97X-D3(BJ) relaxations and vibrations, and single points in four functionals, in PySCF, 2 runs (2 to 4 atoms): 8 to 16 s each on 4 vCPUs (AMD EPYC).", "search for a reaction's path, with the learned potential OrbMol-v2, 2 runs (11 atoms): 231 to 397 s each on 16 vCPUs (AMD EPYC).", "ωB97X-D3(BJ) saddle search and vibrations, and single points in four functionals, in PySCF (11 atoms): 5,326 s on 8 vCPUs (AMD EPYC).", "ωB97X-D3(BJ) relaxation of a complex, its vibrations, and single points in four functionals, in PySCF (11 atoms): 443 s on 8 vCPUs (AMD EPYC).", "CCSD(T) in a triple-zeta basis, and MP2 in that and a quadruple-zeta one, in PySCF (11 atoms): 1,739 s on 16 vCPUs (AMD EPYC).", "CCSD(T) in a triple-zeta basis, and MP2 in that and a quadruple-zeta one, in PySCF, 2 runs (7 to 9 atoms): 517 to 577 s each on 8 vCPUs (AMD EPYC).", "CCSD(T) in a triple-zeta basis, and MP2 in that and a quadruple-zeta one, in PySCF, 2 runs (2 to 4 atoms): 4 to 8 s each on 4 vCPUs (AMD EPYC)."]}